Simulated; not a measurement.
{"material": "R-3m RbTbS₂(0001) on R-3m Bi₂Se₃(0001)", "family": "junctions of semiconductors and insulators", "design": {"substrate": "Bi2Se3", "film": "RbTbS2", "fit": 1}, "method": "One abrupt interface between two stoichiometric slabs in vacuum, at 0 K, with the film strained to the substrate. Indices are on the axes of each space group's standard setting. Each crystal was relaxed beforehand in r²SCAN+rVV10 in VASP. The learned potential PET-MAD ranked its faces and endings, and with D3 chose the arrangement, and but for magnetic metals and some other magnets set the film's thinning and inner displacements and each slab's far face, which DFT holds as they are. r²SCAN+rVV10 in our DFT code (PAW, 480 eV, dipole correction) relaxed up to 6 Å on each side of the interface, and the same atoms of each slab alone, for up to three pairs of endings. The values are those of the pair with the highest work of separation less the cost of its two cuts, which is the potential's less what the bare slabs gain in DFT. Band edges are those of the unstrained bulk crystals in HSE06, plus any spin–orbit shift, lined up by the atoms' potentials in each slab's middle, and followed to the interface along any field there. The spin–orbit shifts of Bi₂Se₃ are HSE06's own, on that build. They're how far the whole zone's edges move, against the mean potential, when the coupling is turned on. The spin–orbit shifts of RbTbS₂ are from r²SCAN in VASP.", "check_against_measurements": {"summary": "The valence offsets were compared with published measurements on 103 pairs, whatever face was measured, and the conduction offsets on 40, many of them derived from measured gaps. They were 0.91 and 0.93 eV off (root mean square). Half of the valence offsets were within 0.38 eV, but 19 missed by over 1 eV, and the worst by 3.9 eV. Sorted afterwards, those with a face that is said to be made neutral by a partly filled plane, or with a warning of a field, did no better than predicting no change, and those with a gap of over 6 eV were about 1.2 eV off. The work and the dipole are unchecked. About a fifth of the library was added after this comparison: most of its magnets, ordered alloys and semimetals, every crystal of over 24 atoms, and those with Pr, Nd or a noble gas.", "properties": {"valence offset": {"bar": "missed, with a mean error in a change of 0.92 eV, against a bar of 0.35 and 1.76 for predicting no change", "least_change_taken_as_resolved": "0.95 eV"}, "conduction offset": {"bar": "missed, with a mean error in a change of 0.70 eV, against a bar of 0.35 and 1.42 for predicting no change", "least_change_taken_as_resolved": "0.95 eV"}}}, "known_limit": "Where our DFT code holds a lanthanide's 4f shell in the core, it uses pslibrary's PAW files with an added f projector. That projector was set by agreement with VASP, so a repeat in VASP isn't wholly independent. Our DFT code often warns that a k-mesh, which is shifted off Γ, lacks the crystal's symmetry. For 107 bulk crystals with that warning, the HSE06 gaps were within 0.1 eV of VASP's. Its effect on the slabs is untested.", "warnings": ["The 4f electrons of Tb are held in the core, as for a trivalent atom, by pslibrary's PAW files with an added f projector that was set by agreement with VASP.", "Nothing tests how far the two crystals would react in time, or whether this interface could be grown. Other faces, endings or oxygen contents can give very different values."], "caution": "Some of these results are doubtful; see the notes after them.", "substrate": {"formula": "Bi2Se3", "space_group": "R-3m", "lattice_lengths_A": [4.148, 4.148, 29.205], "face": "(0001)", "cells_in_the_ending": 1, "outer_planes_before_relaxing": "Se, Bi at 1.6 Å", "on_the_relaxed_bare_face": "each element's outermost atom lies at a depth of 0.0 Å for Se and 1.6 Å for Bi", "hse06_gap_eV": null, "r2scan_rvv10_gap_without_spin_orbit_coupling_eV": 0.57, "spin_orbit_coupling_included": true, "bare_ionisation_energy_eV": null, "bare_electron_affinity_eV": null}, "film": {"formula": "RbTbS2", "space_group": "R-3m", "lattice_lengths_A": [4.062, 4.062, 22.829], "face": "(0001)", "cells_in_the_ending": 2, "outer_planes_before_relaxing": "Rb, S₂ at 2.3 Å", "on_the_relaxed_bare_face": "each element's outermost atom lies at a depth of 0.0 Å for Rb, 2.0 Å for S and 3.4 Å for Tb", "note": "The lattice lengths are the unstrained crystal's, and the bare levels the strained film's.", "hse06_gap_eV": 3.12, "r2scan_rvv10_gap_without_spin_orbit_coupling_eV": 2.59, "spin_orbit_coupling_included": true, "bare_ionisation_energy_eV": 2.36, "bare_electron_affinity_eV": -0.76}, "fit": "2 cells of RbTbS₂(0001) on 2 of Bi₂Se₃(0001), with [11-20] along [1-210], in 29.8 Å² and 54 atoms; the film is strained by +2.1% and +2.1% in the plane and −1.4% along its normal", "values": {"valence_offset_eV": null, "conduction_offset_eV": null, "work_of_separation_J_per_m2": 0.29, "shortest_distance_across_A": 3.67, "interface_dipole_eV": null, "alignment": null}, "standard_errors": {"valence_offset_eV": null, "conduction_offset_eV": null, "interface_dipole_eV": null}, "definitions": {"valence_offset_eV": "The film's valence edge less the substrate's.", "conduction_offset_eV": "The film's conduction edge less the substrate's.", "work_of_separation_J_per_m2": "The energy to part the interface into two relaxed slabs, with the film still strained.", "shortest_distance_across_A": "The shortest distance between an atom of the substrate and one of the film.", "interface_dipole_eV": "How far joining raises the film's levels against the substrate's, from where a common vacuum level puts them.", "standard_errors": "Rough allowances for tied endings, a field in a slab, charge in r²SCAN's bands or a semimetal's gap on the k-mesh. They aren't statistical, and leave out the method's own error."}, "search": ["the learned potential PET-MAD, with D3's dispersion, relaxed 32 placings, and has a work of separation of 0.52 J/m² for this one", "Bi₂Se₃ ends, before relaxing and in one cell of its face, in Se, Bi at 1.6 Å", "RbTbS₂(0001) is made neutral by a partly filled outer plane, and ends, before relaxing and in 2 cells of its face, in Rb, S₂ at 2.3 Å", "the potential has no spin, and was given Y in place of Tb"], "other_endings": [], "bonding": "shortest distance across 3.67 Å (Rb–Se, the film's atom first); contacts within 1.17 times their covalent radii and 0.7 Å of both atoms' shortest: Rb–Se 10.1 per nm² at 3.67–3.69 Å", "structure": {"cell_A": [[4.148, 0.0, 0.0], [0.0, 7.184, 0.0], [0.0, 0.0, 64.8]], "symbols": "Se Bi Se Bi Se Se Bi Se Bi Se Se Bi Se Bi Se Se Bi Se Bi Se Se Bi Se Bi Se Se Bi Se Bi Se Rb S S Tb Tb S S Rb Rb S S Tb Tb S S Rb Rb S S Tb Tb S S Rb", "substrate_atoms": 30, "positions_from_the_learned_potential_A": [[2.08, 3.6, 6.84], [2.08, 1.2, 8.38], [0.01, 2.4, 10.31], [4.15, 0.0, 12.23], [2.07, 1.2, 13.79], [4.15, 2.39, 16.54], [4.15, 0.0, 18.1], [2.07, 1.2, 20.03], [4.15, 2.39, 21.97], [0.0, 0.0, 23.52], [2.07, 1.2, 26.27], [4.15, 2.39, 27.83], [4.14, 0.0, 29.8], [2.06, 1.18, 31.68], [4.14, 2.4, 33.23], [0.01, 0.01, 6.84], [0.01, 4.8, 8.38], [2.08, 5.99, 10.31], [2.07, 3.59, 12.23], [0.0, 4.79, 13.79], [2.07, 5.99, 16.54], [2.07, 3.59, 18.1], [4.15, 4.79, 20.03], [2.07, 5.99, 21.97], [2.07, 3.59, 23.52], [4.15, 4.79, 26.27], [2.07, 5.99, 27.83], [2.07, 3.58, 29.79], [4.14, 4.8, 31.68], [2.07, 5.98, 33.25], [2.07, 3.53, 57.96], [2.07, 1.18, 55.92], [4.14, 4.74, 55.95], [2.06, 5.98, 54.54], [4.14, 2.34, 54.48], [2.07, 3.58, 53.06], [4.14, 7.13, 53.07], [4.14, 4.76, 50.77], [2.07, 1.17, 50.77], [4.14, 2.36, 48.47], [2.07, 5.96, 48.47], [4.14, 7.15, 47.02], [2.07, 3.56, 47.02], [4.14, 4.76, 45.58], [2.07, 1.17, 45.58], [2.07, 5.96, 43.27], [4.14, 2.36, 43.27], [2.07, 3.54, 41.07], [4.14, 7.17, 41.06], [2.07, 1.14, 39.54], [4.14, 4.77, 39.59], [2.07, 5.93, 38.21], [4.14, 2.38, 38.18], [2.08, 3.55, 36.0]], "relaxed_positions_A": [[2.08, 3.6, 6.84], [2.08, 1.2, 8.38], [0.01, 2.4, 10.31], [4.15, 0.0, 12.23], [2.07, 1.2, 13.79], [4.15, 2.39, 16.54], [4.15, 0.0, 18.1], [2.07, 1.2, 20.03], [4.15, 2.39, 21.97], [0.0, 0.0, 23.52], [2.07, 1.2, 26.27], [4.15, 2.39, 27.83], [4.15, 0.01, 29.79], [2.07, 1.18, 31.67], [4.15, 2.4, 33.24], [0.01, 0.01, 6.84], [0.01, 4.8, 8.38], [2.08, 5.99, 10.31], [2.07, 3.59, 12.23], [0.0, 4.79, 13.79], [2.07, 5.99, 16.54], [2.07, 3.59, 18.1], [4.15, 4.79, 20.03], [2.07, 5.99, 21.97], [2.07, 3.59, 23.52], [4.15, 4.79, 26.27], [2.07, 5.99, 27.83], [2.07, 3.59, 29.78], [4.15, 4.79, 31.69], [2.07, 5.99, 33.25], [2.07, 3.52, 58.01], [2.07, 1.17, 55.96], [4.14, 4.73, 56.0], [2.07, 5.97, 54.58], [4.14, 2.33, 54.52], [2.07, 3.57, 53.11], [4.14, 7.12, 53.11], [4.14, 4.75, 50.82], [2.07, 1.16, 50.82], [4.14, 2.35, 48.51], [2.07, 5.95, 48.51], [4.14, 7.14, 47.06], [2.07, 3.55, 47.06], [4.14, 4.75, 45.62], [2.07, 1.16, 45.62], [2.07, 5.95, 43.31], [4.14, 2.35, 43.31], [2.07, 3.53, 41.03], [4.14, 7.16, 41.02], [2.07, 1.13, 39.53], [4.14, 4.76, 39.58], [2.07, 5.92, 38.17], [4.15, 2.37, 38.14], [2.07, 3.56, 36.03]], "largest_force_eV_per_A": 0.013}, "notes_on_the_results": {"warnings": ["Over the whole zone, and with spin–orbit coupling, HSE06 leaves Bi₂Se₃ next to no gap, so it has no band edges to line up.", "In the slab of RbTbS₂, the elements' potentials have shifted from the bulk's by amounts that differ by 0.26 eV, and their mean places its edges.", "RbTbS₂'s bare levels, and so the dipole, are those of its partly filled plane, and may be far from a real surface's. So may the line-up, where the crystals hardly bond."], "why_null": "Values of hse06_gap_eV, bare_ionisation_energy_eV, bare_electron_affinity_eV, valence_offset_eV, conduction_offset_eV, alignment and interface_dipole_eV that aren't known to be sound are left out."}, "run_times": ["structure search with the learned potential PET-MAD and D3 (54 atoms): 65 s on 16 vCPUs (Intel Xeon).", "r²SCAN+rVV10 potentials and edges of a bulk crystal in our DFT code, 2 runs (4 to 5 atoms): 5 to 10 s each on 16 vCPUs (AMD EPYC, Intel Xeon).", "HSE06 band edges of a bulk crystal in our DFT code (5 atoms): 9 s on 16 vCPUs (AMD EPYC).", "HSE06 band edges of a bulk crystal in our DFT code (4 atoms): 20 s on 16 vCPUs (AMD EPYC).", "r²SCAN+rVV10 relaxation of a slab in our DFT code, 3 runs (24 to 54 atoms): 28 to 356 s each on 16 vCPUs (Intel Xeon).", "r²SCAN+rVV10 single point of a slab in our DFT code, 3 runs (24 to 54 atoms): 44 to 305 s each on 16 vCPUs (Intel Xeon).", "HSE06 band edges of Bi₂Se₃, at listed points and over the zone, in our DFT code (5 atoms): 15 s on 16 vCPUs (AMD EPYC).", "HSE06 band edges of Bi₂Se₃ over the zone, without and with spin–orbit coupling, each started from r²SCAN, in our DFT code (5 atoms): 351 s on 16 vCPUs (Intel Xeon).", "HSE06 band edges of RbTbS₂, at listed points and over the zone, in our DFT code (4 atoms): 11 s on 16 vCPUs (AMD EPYC)."]}